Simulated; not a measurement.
{"material": "C2/c Li₃TaO₄(001) on Fm-3m SrF₂(110)", "family": "junctions of semiconductors and insulators", "design": {"substrate": "SrF2", "film": "Li3TaO4", "fit": 1}, "method": "One abrupt interface between two stoichiometric slabs in vacuum, at 0 K, with the film strained to the substrate. Indices are on the axes of each space group's standard setting. Each crystal was relaxed beforehand in r²SCAN+rVV10 in VASP. The learned potential PET-MAD ranked its faces and endings, and with D3 chose the arrangement, and but for magnetic metals and some other magnets set the film's thinning and inner displacements and each slab's far face, which DFT holds as they are. r²SCAN+rVV10 in our DFT code (PAW, 480 eV, dipole correction) relaxed up to 6 Å on each side of the interface, and the same atoms of each slab alone, for up to three pairs of endings. The values are those of the pair with the highest work of separation less the cost of its two cuts, which is the potential's less what the bare slabs gain in DFT. Band edges are those of the unstrained bulk crystals in HSE06, plus any spin–orbit shift from r²SCAN in VASP, lined up by the atoms' potentials in each slab's middle, and followed to the interface along any field there.", "check_against_measurements": {"summary": "The valence offsets were compared with published measurements on 103 pairs, whatever face was measured, and the conduction offsets on 40, many of them derived from measured gaps. They were 0.91 and 0.93 eV off (root mean square). Half of the valence offsets were within 0.38 eV, but 19 missed by over 1 eV, and the worst by 3.9 eV. Sorted afterwards, those with a face that is said to be made neutral by a partly filled plane, or with a warning of a field, did no better than predicting no change, and those with a gap of over 6 eV were about 1.2 eV off. The work and the dipole are unchecked. About a fifth of the library was added after this comparison: most of its magnets, ordered alloys and semimetals, every crystal of over 24 atoms, and those with Pr, Nd or a noble gas.", "properties": {"valence offset": {"bar": "missed, with a mean error in a change of 0.92 eV, against a bar of 0.35 and 1.76 for predicting no change", "least_change_taken_as_resolved": "0.95 eV"}, "conduction offset": {"bar": "missed, with a mean error in a change of 0.70 eV, against a bar of 0.35 and 1.42 for predicting no change", "least_change_taken_as_resolved": "0.95 eV"}}}, "known_limit": "Our DFT code often warns that a k-mesh, which is shifted off Γ, lacks the crystal's symmetry. For 107 bulk crystals with that warning, the HSE06 gaps were within 0.1 eV of VASP's. Its effect on the slabs is untested.", "warnings": ["Only those faces of Li₃TaO₄ that have small cells were tried, so it may have one of lower energy.", "Nothing tests how far the two crystals would react in time, or whether this interface could be grown. Other faces, endings or oxygen contents can give very different values."], "substrate": {"formula": "SrF2", "space_group": "Fm-3m", "lattice_lengths_A": [5.774, 5.774, 5.774], "face": "(110)", "cells_in_the_ending": 1, "outer_planes_before_relaxing": "SrF₂, SrF₂ at 2.0 Å", "on_the_relaxed_bare_face": "each element's outermost atom lies at a depth of 0.0 Å for F and 0.1 Å for Sr", "hse06_gap_eV": 9.07, "r2scan_rvv10_gap_without_spin_orbit_coupling_eV": 7.5, "spin_orbit_coupling_included": true, "bare_ionisation_energy_eV": 8.58, "bare_electron_affinity_eV": -0.49}, "film": {"formula": "Li3TaO4", "space_group": "C2/c", "lattice_lengths_A": [8.431, 8.459, 9.246], "face": "(001)", "cells_in_the_ending": 1, "outer_planes_before_relaxing": "Li₃TaO₄, Li₃TaO₄ at 2.1 Å", "on_the_relaxed_bare_face": "each element's outermost atom lies at a depth of 0.0 Å for O, 0.2 Å for Li and 0.7 Å for Ta", "note": "The lattice lengths are the unstrained crystal's, and the bare levels the strained film's.", "hse06_gap_eV": 6.16, "r2scan_rvv10_gap_without_spin_orbit_coupling_eV": 5.12, "spin_orbit_coupling_included": true, "bare_ionisation_energy_eV": 7.75, "bare_electron_affinity_eV": 1.59}, "fit": "2 cells of Li₃TaO₄(001) on 3 of SrF₂(110), with [1-10] along [001], in 70.7 Å² and 241 atoms; the film is strained by +2.6% and −3.3% in the plane and +0.5% along its normal", "values": {"valence_offset_eV": 2.5, "conduction_offset_eV": -0.41, "work_of_separation_J_per_m2": 0.92, "shortest_distance_across_A": 1.93, "interface_dipole_eV": 1.67, "alignment": "straddling (type I), with the lower conduction edge in Li₃TaO₄ and the higher valence edge in Li₃TaO₄"}, "standard_errors": {}, "definitions": {"valence_offset_eV": "The film's valence edge less the substrate's.", "conduction_offset_eV": "The film's conduction edge less the substrate's.", "work_of_separation_J_per_m2": "The energy to part the interface into two relaxed slabs, with the film still strained.", "shortest_distance_across_A": "The shortest distance between an atom of the substrate and one of the film.", "interface_dipole_eV": "How far joining raises the film's levels against the substrate's, from where a common vacuum level puts them."}, "search": ["the learned potential PET-MAD, with D3's dispersion, relaxed 32 placings of 2 pairs of endings, and has a work of separation of 1.00 J/m² for this one", "SrF₂ ends, before relaxing and in one cell of its face, in SrF₂, SrF₂ at 2.0 Å", "Li₃TaO₄ ends, before relaxing and in one cell of its face, in Li₃TaO₄, Li₃TaO₄ at 2.1 Å"], "other_endings": ["in the same DFT with Li₃TaO₄ ending in Li₃TaO₄, Li₃TaO₄ at 2.2 Å, which ranks 0.06 J/m² behind: valence offset +2.46 eV, conduction offset −0.45 eV, dipole +1.72 eV and work of separation 0.89 J/m², with a bare ionisation energy of 7.84 eV for Li₃TaO₄ and Li–F nearest across (its joined cell's furthest atom, of F, moved 0.71 Å)"], "bonding": "shortest distance across 1.93 Å (Li–F, the film's atom first); contacts within 1.17 times their covalent radii and 0.7 Å of both atoms' shortest: Li–F 2.8 per nm² at 1.93–2.03 Å, Ta–F 2.8 per nm² at 2.10–2.11 Å, O–Sr 5.7 per nm² at 2.42–2.86 Å, Li–Sr 5.7 per nm² at 2.85–3.18 Å", "structure": {"cell_A": [[0.0, 5.774, 0.0], [-12.248, 0.0, 0.0], [0.0, 0.0, 51.2]], "symbols": "Sr F F Sr F F Sr F F Sr F F Sr F F Sr F F Sr F F Sr F F Sr F F Sr F F Sr F F Sr F F Sr F F Sr F F Sr F F Sr F F Sr F F Sr F F Sr F F Sr F F Sr F F Sr F F Sr F F Sr F F Sr F F Sr F F Sr F F O Li O Ta Li O O Li Li O O Li Ta O Li O O Li O Ta Li O O Li Li O O Li Ta O Li O O Li O Ta Li O O Li Li O O Li Ta O Li O O Li O Ta Li O O Li Li O O Li Ta O Li O O Li O Ta Li O O Li Li O O Li Ta O Li O O Li O Ta Li O O Li Li O O Li Ta O Li O O Li O Ta Li O O Li Li O O Li Ta O Li O O Li O Ta Li O O Li Li O O Li Ta O Li O O Li O Ta Li O O Li Li O O Li Ta O Li O O Li O Ta Li O O Li Li O O Li Ta O Li O", "substrate_atoms": 81, "positions_from_the_learned_potential_A": [[-8.17, 5.77, 6.79], [-6.12, 1.35, 6.66], [-6.12, 4.42, 6.65], [-6.13, 2.89, 8.61], [-8.16, 4.33, 8.7], [-8.16, 1.45, 8.7], [-8.17, 0.0, 10.74], [-6.12, 1.45, 10.7], [-6.12, 4.33, 10.7], [-6.12, 2.89, 12.76], [-8.17, 4.33, 12.76], [-8.17, 1.44, 12.76], [-8.17, 0.0, 14.8], [-6.12, 1.44, 14.8], [-6.12, 4.33, 14.8], [-6.12, 2.89, 16.84], [-8.17, 4.33, 16.84], [-8.17, 1.44, 16.84], [-8.17, 5.77, 18.84], [-6.08, 1.46, 18.94], [-6.12, 4.34, 18.9], [-6.14, 2.94, 20.96], [-8.22, 4.27, 20.85], [-8.15, 1.39, 20.89], [-8.25, 5.67, 22.83], [-6.67, 1.8, 23.19], [-6.12, 4.61, 22.77], [-4.08, 5.77, 6.79], [-2.04, 1.35, 6.66], [-2.04, 4.42, 6.65], [-2.04, 2.89, 8.61], [-4.08, 4.33, 8.7], [-4.08, 1.45, 8.7], [-4.08, 0.0, 10.74], [-2.04, 1.45, 10.7], [-2.04, 4.33, 10.7], [-2.04, 2.89, 12.76], [-4.08, 4.33, 12.76], [-4.08, 1.44, 12.76], [-4.08, 0.0, 14.8], [-2.04, 1.44, 14.8], [-2.04, 4.33, 14.8], [-2.04, 2.89, 16.84], [-4.08, 4.33, 16.84], [-4.08, 1.44, 16.84], [-4.08, 0.0, 18.89], [-2.09, 1.46, 18.94], [-2.05, 4.34, 18.9], [-2.04, 2.95, 20.97], [-4.09, 4.36, 20.93], [-4.09, 1.5, 21.23], [-4.1, 5.77, 23.09], [-1.52, 1.77, 23.26], [-2.03, 4.65, 22.74], [-0.0, 5.77, 6.79], [-10.21, 1.35, 6.66], [-10.21, 4.42, 6.65], [-10.21, 2.89, 8.61], [-12.25, 4.33, 8.7], [-12.25, 1.45, 8.7], [-0.0, 0.0, 10.74], [-10.21, 1.45, 10.7], [-10.21, 4.33, 10.7], [-10.21, 2.89, 12.76], [0.0, 4.33, 12.76], [0.0, 1.44, 12.76], [0.0, 0.0, 14.8], [-10.21, 1.44, 14.8], [-10.21, 4.33, 14.8], [-10.21, 2.89, 16.84], [0.0, 4.33, 16.84], [0.0, 1.44, 16.84], [-0.0, 5.77, 18.84], [-10.21, 1.43, 18.88], [-10.2, 4.32, 18.88], [-10.19, 2.83, 20.94], [-12.19, 4.25, 20.81], [-0.02, 1.43, 20.87], [-12.14, 5.69, 22.76], [-10.19, 1.4, 22.98], [-10.2, 4.3, 23.04], [-1.37, 5.0, 44.55], [-2.11, 3.22, 44.45], [-9.67, 1.91, 44.5], [-2.72, 0.35, 43.89], [-11.04, 3.17, 43.98], [-10.28, 4.94, 43.89], [-0.87, 1.79, 43.82], [-11.97, 0.18, 44.14], [-1.02, 4.82, 41.74], [-2.43, 0.53, 41.98], [-11.62, 3.27, 41.95], [-10.24, 4.64, 41.87], [-0.83, 2.1, 41.93], [-2.28, 3.31, 41.78], [-9.98, 2.08, 41.6], [-11.78, 0.47, 41.72], [-0.82, 1.82, 39.88], [-2.47, 0.38, 39.81], [-10.22, 4.83, 39.83], [-11.67, 0.26, 39.75], [-2.44, 3.54, 39.78], [-0.86, 4.82, 39.68], [-10.21, 1.84, 39.66], [-11.65, 3.3, 39.66], [-0.94, 1.9, 37.79], [-11.56, 0.54, 37.79], [-2.54, 3.31, 37.73], [-1.2, 4.8, 37.7], [-9.92, 1.91, 37.69], [-2.54, 0.51, 37.65], [-10.04, 4.79, 37.6], [-11.54, 3.3, 37.58], [-10.23, 1.96, 35.73], [-11.73, 0.47, 35.71], [-0.85, 4.74, 35.66], [-11.85, 3.35, 35.62], [-2.2, 0.46, 35.61], [-0.85, 1.95, 35.58], [-10.21, 4.71, 35.52], [-2.46, 3.35, 35.52], [-10.11, 1.94, 33.66], [-11.54, 3.41, 33.65], [-2.54, 0.43, 33.62], [-0.92, 1.67, 33.56], [-10.12, 5.0, 33.55], [-11.56, 0.42, 33.49], [-0.94, 4.88, 33.46], [-2.56, 3.43, 33.46], [-10.03, 4.71, 31.58], [-11.64, 3.26, 31.57], [-1.03, 1.94, 31.55], [-2.47, 3.14, 31.49], [-11.66, 0.69, 31.48], [-10.04, 1.94, 31.42], [-1.04, 4.73, 31.39], [-2.47, 0.42, 31.38], [-10.11, 4.78, 29.46], [-2.35, 3.43, 29.54], [-11.69, 0.4, 29.46], [-10.32, 1.88, 29.36], [-0.71, 4.79, 29.43], [-11.7, 3.39, 29.34], [-0.81, 1.9, 29.35], [-2.29, 0.43, 29.39], [-1.06, 4.86, 27.48], [-2.53, 3.34, 27.5], [-10.05, 1.81, 27.25], [-2.68, 0.47, 27.46], [-11.37, 3.31, 27.26], [-10.01, 4.8, 27.11], [-1.07, 1.84, 27.24], [-11.67, 0.4, 27.08], [-1.08, 4.8, 25.49], [-2.58, 0.48, 25.49], [-11.88, 3.27, 25.23], [-10.08, 4.21, 25.03], [-1.05, 2.06, 25.29], [-2.5, 3.3, 25.36], [-10.41, 1.68, 24.86], [-12.06, 0.53, 25.1], [-7.5, 5.0, 44.55], [-8.23, 3.22, 44.45], [-3.55, 1.91, 44.5], [-8.84, 0.35, 43.89], [-4.92, 3.17, 43.98], [-4.16, 4.94, 43.89], [-7.0, 1.79, 43.82], [-5.85, 0.18, 44.14], [-7.15, 4.82, 41.74], [-8.55, 0.53, 41.98], [-5.5, 3.27, 41.95], [-4.11, 4.64, 41.87], [-6.95, 2.1, 41.93], [-8.4, 3.31, 41.78], [-3.86, 2.08, 41.6], [-5.66, 0.47, 41.72], [-6.94, 1.82, 39.88], [-8.6, 0.38, 39.81], [-4.09, 4.83, 39.83], [-5.55, 0.26, 39.75], [-8.57, 3.54, 39.78], [-6.98, 4.82, 39.68], [-4.09, 1.84, 39.66], [-5.53, 3.3, 39.66], [-7.07, 1.9, 37.79], [-5.43, 0.54, 37.79], [-8.67, 3.31, 37.73], [-7.32, 4.8, 37.7], [-3.8, 1.91, 37.69], [-8.67, 0.51, 37.65], [-3.91, 4.79, 37.6], [-5.41, 3.3, 37.58], [-4.11, 1.96, 35.73], [-5.61, 0.47, 35.71], [-6.98, 4.74, 35.66], [-5.72, 3.35, 35.62], [-8.32, 0.46, 35.61], [-6.98, 1.95, 35.58], [-4.09, 4.71, 35.52], [-8.58, 3.35, 35.52], [-3.99, 1.94, 33.66], [-5.42, 3.41, 33.65], [-8.67, 0.43, 33.62], [-7.05, 1.67, 33.56], [-3.99, 5.0, 33.55], [-5.43, 0.42, 33.49], [-7.07, 4.88, 33.46], [-8.68, 3.43, 33.46], [-3.9, 4.71, 31.58], [-5.52, 3.26, 31.57], [-7.15, 1.94, 31.55], [-8.59, 3.14, 31.49], [-5.54, 0.69, 31.48], [-3.92, 1.94, 31.42], [-7.17, 4.73, 31.39], [-8.59, 0.42, 31.38], [-4.06, 4.75, 29.53], [-8.51, 3.42, 29.52], [-5.66, 0.43, 29.49], [-4.34, 1.91, 29.48], [-6.91, 4.8, 29.41], [-5.65, 3.4, 29.41], [-7.04, 1.91, 29.29], [-8.52, 0.4, 29.21], [-7.14, 4.85, 27.44], [-8.61, 3.33, 27.18], [-3.95, 1.86, 27.55], [-8.78, 0.43, 27.2], [-5.29, 3.34, 27.47], [-3.93, 4.83, 27.52], [-7.14, 1.85, 27.19], [-5.52, 0.48, 27.32], [-6.75, 4.83, 25.45], [-8.35, 0.51, 25.28], [-5.46, 3.34, 25.47], [-3.97, 4.51, 25.67], [-6.83, 2.08, 25.27], [-8.24, 3.34, 25.05], [-4.03, 2.01, 25.57], [-5.49, 0.58, 25.23]], "relaxed_positions_A": [[-8.17, 5.77, 6.79], [-6.12, 1.35, 6.66], [-6.12, 4.42, 6.65], [-6.13, 2.89, 8.61], [-8.16, 4.33, 8.7], [-8.16, 1.45, 8.7], [-8.17, 0.0, 10.74], [-6.12, 1.45, 10.7], [-6.12, 4.33, 10.7], [-6.12, 2.89, 12.76], [-8.17, 4.33, 12.76], [-8.17, 1.44, 12.76], [-8.17, 0.0, 14.8], [-6.12, 1.44, 14.8], [-6.12, 4.33, 14.8], [-6.12, 2.89, 16.84], [-8.17, 4.33, 16.84], [-8.17, 1.44, 16.84], [-8.16, 5.76, 18.85], [-6.08, 1.46, 18.92], [-6.12, 4.34, 18.88], [-6.14, 2.93, 20.95], [-8.22, 4.26, 20.84], [-8.15, 1.38, 20.88], [-8.24, 5.65, 22.84], [-6.68, 1.82, 23.17], [-6.1, 4.64, 22.7], [-4.08, 5.77, 6.79], [-2.04, 1.35, 6.66], [-2.04, 4.42, 6.65], [-2.04, 2.89, 8.61], [-4.08, 4.33, 8.7], [-4.08, 1.45, 8.7], [-4.08, 0.0, 10.74], [-2.04, 1.45, 10.7], [-2.04, 4.33, 10.7], [-2.04, 2.89, 12.76], [-4.08, 4.33, 12.76], [-4.08, 1.44, 12.76], [-4.08, 0.0, 14.8], [-2.04, 1.44, 14.8], [-2.04, 4.33, 14.8], [-2.04, 2.89, 16.84], [-4.08, 4.33, 16.84], [-4.08, 1.44, 16.84], [-4.08, 0.0, 18.91], [-2.08, 1.46, 18.92], [-2.05, 4.34, 18.88], [-2.03, 2.94, 20.96], [-4.09, 4.33, 20.9], [-4.08, 1.47, 21.18], [-4.09, 5.79, 23.09], [-1.52, 1.78, 23.23], [-2.04, 4.67, 22.68], [-0.0, 5.77, 6.79], [-10.21, 1.35, 6.66], [-10.21, 4.42, 6.65], [-10.21, 2.89, 8.61], [-12.25, 4.33, 8.7], [-12.25, 1.45, 8.7], [-0.0, 0.0, 10.74], [-10.21, 1.45, 10.7], [-10.21, 4.33, 10.7], [-10.21, 2.89, 12.76], [0.0, 4.33, 12.76], [0.0, 1.44, 12.76], [0.0, 0.0, 14.8], [-10.21, 1.44, 14.8], [-10.21, 4.33, 14.8], [-10.21, 2.89, 16.84], [0.0, 4.33, 16.84], [0.0, 1.44, 16.84], [-0.0, 5.76, 18.84], [-10.2, 1.43, 18.87], [-10.2, 4.32, 18.86], [-10.19, 2.82, 20.94], [-12.19, 4.24, 20.8], [-0.01, 1.41, 20.86], [-12.14, 5.68, 22.76], [-10.19, 1.39, 22.96], [-10.21, 4.3, 23.01], [-1.37, 5.01, 44.54], [-2.11, 3.23, 44.45], [-9.67, 1.92, 44.5], [-2.72, 0.36, 43.88], [-11.04, 3.18, 43.97], [-10.28, 4.95, 43.89], [-0.88, 1.8, 43.81], [-11.97, 0.19, 44.14], [-1.03, 4.83, 41.73], [-2.43, 0.54, 41.98], [-11.63, 3.28, 41.94], [-10.24, 4.65, 41.86], [-0.83, 2.11, 41.92], [-2.28, 3.32, 41.78], [-9.98, 2.09, 41.6], [-11.78, 0.48, 41.72], [-0.82, 1.83, 39.87], [-2.47, 0.39, 39.81], [-10.22, 4.84, 39.83], [-11.67, 0.27, 39.75], [-2.45, 3.55, 39.78], [-0.86, 4.83, 39.68], [-10.21, 1.85, 39.65], [-11.65, 3.31, 39.65], [-0.94, 1.91, 37.78], [-11.56, 0.55, 37.79], [-2.54, 3.32, 37.72], [-1.2, 4.81, 37.69], [-9.93, 1.92, 37.68], [-2.54, 0.52, 37.64], [-10.04, 4.8, 37.6], [-11.54, 3.31, 37.58], [-10.23, 1.97, 35.72], [-11.73, 0.48, 35.71], [-0.86, 4.75, 35.66], [-11.85, 3.36, 35.62], [-2.2, 0.47, 35.61], [-0.86, 1.96, 35.58], [-10.21, 4.72, 35.51], [-2.46, 3.36, 35.52], [-10.12, 1.95, 33.65], [-11.54, 3.42, 33.65], [-2.54, 0.44, 33.62], [-0.92, 1.68, 33.55], [-10.12, 5.01, 33.55], [-11.56, 0.43, 33.49], [-0.94, 4.89, 33.46], [-2.56, 3.44, 33.45], [-10.03, 4.72, 31.57], [-11.64, 3.27, 31.57], [-1.03, 1.95, 31.54], [-2.47, 3.15, 31.48], [-11.66, 0.7, 31.48], [-10.04, 1.95, 31.41], [-1.05, 4.74, 31.38], [-2.47, 0.43, 31.37], [-10.12, 4.79, 29.48], [-2.34, 3.44, 29.53], [-11.7, 0.42, 29.44], [-10.32, 1.89, 29.36], [-0.71, 4.8, 29.42], [-11.7, 3.4, 29.34], [-0.82, 1.91, 29.35], [-2.3, 0.44, 29.37], [-1.07, 4.87, 27.47], [-2.53, 3.35, 27.51], [-10.05, 1.83, 27.23], [-2.69, 0.48, 27.45], [-11.38, 3.31, 27.25], [-10.02, 4.8, 27.1], [-1.08, 1.86, 27.22], [-11.67, 0.42, 27.09], [-1.07, 4.81, 25.49], [-2.58, 0.49, 25.46], [-11.89, 3.29, 25.19], [-10.08, 4.22, 25.03], [-1.05, 2.07, 25.27], [-2.51, 3.31, 25.34], [-10.41, 1.68, 24.85], [-12.06, 0.54, 25.09], [-7.5, 5.01, 44.54], [-8.23, 3.23, 44.45], [-3.55, 1.92, 44.5], [-8.84, 0.36, 43.88], [-4.92, 3.18, 43.97], [-4.16, 4.95, 43.89], [-7.0, 1.8, 43.81], [-5.85, 0.19, 44.14], [-7.15, 4.83, 41.73], [-8.55, 0.54, 41.98], [-5.5, 3.28, 41.94], [-4.12, 4.65, 41.86], [-6.96, 2.11, 41.92], [-8.4, 3.32, 41.78], [-3.86, 2.09, 41.6], [-5.66, 0.48, 41.72], [-6.94, 1.83, 39.87], [-8.6, 0.39, 39.81], [-4.1, 4.84, 39.83], [-5.55, 0.27, 39.75], [-8.57, 3.55, 39.78], [-6.98, 4.83, 39.68], [-4.09, 1.85, 39.65], [-5.53, 3.31, 39.65], [-7.07, 1.91, 37.78], [-5.44, 0.55, 37.79], [-8.67, 3.32, 37.72], [-7.32, 4.81, 37.69], [-3.8, 1.92, 37.68], [-8.67, 0.52, 37.64], [-3.91, 4.8, 37.6], [-5.41, 3.31, 37.58], [-4.11, 1.97, 35.72], [-5.61, 0.48, 35.71], [-6.98, 4.75, 35.66], [-5.72, 3.36, 35.62], [-8.32, 0.47, 35.61], [-6.98, 1.96, 35.58], [-4.09, 4.72, 35.51], [-8.58, 3.36, 35.52], [-3.99, 1.95, 33.65], [-5.42, 3.42, 33.65], [-8.67, 0.44, 33.62], [-7.05, 1.68, 33.55], [-3.99, 5.01, 33.55], [-5.43, 0.43, 33.49], [-7.07, 4.89, 33.46], [-8.68, 3.44, 33.45], [-3.91, 4.72, 31.57], [-5.52, 3.27, 31.57], [-7.15, 1.95, 31.54], [-8.59, 3.15, 31.48], [-5.54, 0.7, 31.48], [-3.92, 1.95, 31.41], [-7.17, 4.74, 31.38], [-8.59, 0.43, 31.37], [-4.05, 4.77, 29.53], [-8.51, 3.44, 29.51], [-5.66, 0.45, 29.47], [-4.34, 1.93, 29.47], [-6.91, 4.82, 29.4], [-5.65, 3.42, 29.4], [-7.04, 1.93, 29.29], [-8.53, 0.42, 29.2], [-7.14, 4.86, 27.43], [-8.61, 3.34, 27.22], [-3.95, 1.88, 27.53], [-8.78, 0.44, 27.19], [-5.3, 3.35, 27.46], [-3.94, 4.85, 27.5], [-7.15, 1.87, 27.17], [-5.53, 0.5, 27.32], [-6.75, 4.84, 25.46], [-8.35, 0.53, 25.27], [-5.46, 3.36, 25.44], [-3.97, 4.53, 25.65], [-6.84, 2.09, 25.25], [-8.24, 3.36, 25.0], [-4.03, 2.02, 25.56], [-5.5, 0.6, 25.21]], "largest_force_eV_per_A": 0.027}, "run_times": ["structure search with the learned potential PET-MAD and D3 (241 atoms): 851 s on 16 vCPUs (Intel Xeon).", "r²SCAN+rVV10 potentials and edges of a bulk crystal in our DFT code, 2 runs (3 to 32 atoms): 8 to 25 s each on 16 vCPUs (AMD EPYC, Intel Xeon).", "HSE06 band edges of a bulk crystal in our DFT code (3 atoms): 9 s on 16 vCPUs (Intel Xeon).", "HSE06 band edges of a bulk crystal in our DFT code (32 atoms): 13 s on 60 vCPUs (AMD EPYC).", "r²SCAN+rVV10 relaxation of a slab in our DFT code, 5 runs (81 to 241 atoms): 85 to 790 s each on 16 vCPUs (AMD EPYC, Intel Xeon).", "r²SCAN+rVV10 single point of a slab in our DFT code, 5 runs (81 to 241 atoms): 54 to 345 s each on 16 vCPUs (AMD EPYC, Intel Xeon)."]}